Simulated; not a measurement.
{"series": "Ordered monolayers: R = dodecyl; bare MgO(100); 3.79 molecules per nm²", "what_changes": "the head", "about": "These values are gathered from the members' own records, and the series may have further members that aren't given here. A pair of members is compared in the methods that have both. The methods disagree on it if two put it in opposite orders, each by more than any stated margin, and it's otherwise too close to tell if one is within that margin. Signs are counted likewise. A percentage is null where the mean size is within the margin. Agreement between methods doesn't show that they're right.", "quantities": [{"quantity": "the energy of the equation, per molecule, in eV", "methods_and_checks": ["Plane-wave PAW DFT in VASP 6.6.1, at 0 K with no vibrations. rev-vdW-DF2 relaxed the structures, and r²SCAN+rVV10, optB88-vdW and BEEF-vdW are single points on those. These calculations missed our marks against measured monolayers, as their changes of work function are off by 69 to 87%, mostly too negative, and their energies are unchecked. A second, harder search of 55 random layers found a packing over 0.1 eV lower for 3 of them, by up to 0.3 eV (16%). It moved their changes of work function, which depend strongly on the packing, by about 0.14 eV (12%) on average, and by up to 1.6 eV."], "members": [{"member": "R–COOH → RCOO* + H*", "rev-vdW-DF2": -2.3, "r²SCAN+rVV10": -2.51, "optB88-vdW": -2.84, "BEEF-vdW": -1.99}, {"member": "R–NH₂ → RNH₂*", "rev-vdW-DF2": -1.56, "r²SCAN+rVV10": -1.67, "optB88-vdW": -2.04, "BEEF-vdW": -1.16}, {"member": "R–OH → RO* + H*", "note": "Protons moved as it relaxed. In each cell the molecules have given none to the face, where by the equation they give 1. The values are of the relaxed structure.", "rev-vdW-DF2": -1.61, "r²SCAN+rVV10": -1.69, "optB88-vdW": -2.07, "BEEF-vdW": -1.26}, {"member": "R–PO(OH)₂ → RPO₃H* + H*", "rev-vdW-DF2": -3.13, "r²SCAN+rVV10": -3.42, "optB88-vdW": -3.69, "BEEF-vdW": -2.53}, {"member": "R–SH → RS* + H*", "note": "Protons moved as it relaxed. In each cell the molecules have given none to the face, where by the equation they give 1. The values are of the relaxed structure.", "rev-vdW-DF2": -1.41, "r²SCAN+rVV10": -1.47, "optB88-vdW": -1.89, "BEEF-vdW": -1.1}, {"member": "R–SO₃H → RSO₃* + H*", "rev-vdW-DF2": -2.63, "r²SCAN+rVV10": -2.93, "optB88-vdW": -3.2, "BEEF-vdW": -2.13}], "agreement": {"margin": 0.1, "all methods": {"on_each_member's_sign": {"agree": 6, "disagree": 0}, "on_each_pair's_order": {"agree": 13, "disagree": 0, "too_close_to_tell": 2}}, "r²SCAN+rVV10 against rev-vdW-DF2": {"on_each_member's_sign": {"agree": 6, "disagree": 0}, "on_each_pair's_order": {"agree": 14, "disagree": 0, "too_close_to_tell": 1}, "mean_difference": -0.175, "mean_absolute_difference_as_percent_of_the_mean_size": 8.3, "mean_absolute_difference_in_changes_between_members_as_percent_of_their_mean_size": 15.4}, "optB88-vdW against rev-vdW-DF2": {"on_each_member's_sign": {"agree": 6, "disagree": 0}, "on_each_pair's_order": {"agree": 14, "disagree": 0, "too_close_to_tell": 1}, "mean_difference": -0.515, "mean_absolute_difference_as_percent_of_the_mean_size": 24.4, "mean_absolute_difference_in_changes_between_members_as_percent_of_their_mean_size": 6.8}, "BEEF-vdW against rev-vdW-DF2": {"on_each_member's_sign": {"agree": 6, "disagree": 0}, "on_each_pair's_order": {"agree": 13, "disagree": 0, "too_close_to_tell": 2}, "mean_difference": 0.412, "mean_absolute_difference_as_percent_of_the_mean_size": 19.5, "mean_absolute_difference_in_changes_between_members_as_percent_of_their_mean_size": 16.6}}}, {"quantity": "the change of work function, in eV", "methods_and_checks": ["Plane-wave PAW DFT in VASP 6.6.1, at 0 K with no vibrations. rev-vdW-DF2 relaxed the structures, and r²SCAN+rVV10, optB88-vdW and BEEF-vdW are single points on those. These calculations missed our marks against measured monolayers, as their changes of work function are off by 69 to 87%, mostly too negative, and their energies are unchecked. A second, harder search of 55 random layers found a packing over 0.1 eV lower for 3 of them, by up to 0.3 eV (16%). It moved their changes of work function, which depend strongly on the packing, by about 0.14 eV (12%) on average, and by up to 1.6 eV."], "members": [{"member": "R–COOH → RCOO* + H*", "rev-vdW-DF2": 0.84, "r²SCAN+rVV10": 0.94, "optB88-vdW": 0.86, "BEEF-vdW": 0.95}, {"member": "R–NH₂ → RNH₂*", "rev-vdW-DF2": -1.32, "r²SCAN+rVV10": -1.32, "optB88-vdW": -1.33, "BEEF-vdW": -1.32}, {"member": "R–OH → RO* + H*", "note": "Protons moved as it relaxed. In each cell the molecules have given none to the face, where by the equation they give 1. The values are of the relaxed structure.", "rev-vdW-DF2": -0.5, "r²SCAN+rVV10": -0.48, "optB88-vdW": -0.51, "BEEF-vdW": -0.5}, {"member": "R–PO(OH)₂ → RPO₃H* + H*", "rev-vdW-DF2": 0.97, "r²SCAN+rVV10": 1.09, "optB88-vdW": 0.98, "BEEF-vdW": 1.08}, {"member": "R–SH → RS* + H*", "note": "Protons moved as it relaxed. In each cell the molecules have given none to the face, where by the equation they give 1. The values are of the relaxed structure.", "rev-vdW-DF2": -1.02, "r²SCAN+rVV10": -1.07, "optB88-vdW": -1.02, "BEEF-vdW": -1.01}, {"member": "R–SO₃H → RSO₃* + H*", "rev-vdW-DF2": 0.81, "r²SCAN+rVV10": 0.93, "optB88-vdW": 0.82, "BEEF-vdW": 0.92}], "agreement": {"margin": 0.3, "all methods": {"on_each_member's_sign": {"agree": 6, "disagree": 0}, "on_each_pair's_order": {"agree": 11, "disagree": 0, "too_close_to_tell": 4}}, "r²SCAN+rVV10 against rev-vdW-DF2": {"on_each_member's_sign": {"agree": 6, "disagree": 0}, "on_each_pair's_order": {"agree": 11, "disagree": 0, "too_close_to_tell": 4}, "mean_difference": 0.0517, "mean_absolute_difference_as_percent_of_the_mean_size": 7.5, "mean_absolute_difference_in_changes_between_members_as_percent_of_their_mean_size": 7.0}, "optB88-vdW against rev-vdW-DF2": {"on_each_member's_sign": {"agree": 6, "disagree": 0}, "on_each_pair's_order": {"agree": 11, "disagree": 0, "too_close_to_tell": 4}, "mean_difference": 0.00333, "mean_absolute_difference_as_percent_of_the_mean_size": 1.1, "mean_absolute_difference_in_changes_between_members_as_percent_of_their_mean_size": 1.2}, "BEEF-vdW against rev-vdW-DF2": {"on_each_member's_sign": {"agree": 6, "disagree": 0}, "on_each_pair's_order": {"agree": 11, "disagree": 0, "too_close_to_tell": 4}, "mean_difference": 0.0567, "mean_absolute_difference_as_percent_of_the_mean_size": 6.2, "mean_absolute_difference_in_changes_between_members_as_percent_of_their_mean_size": 5.3}}}]}